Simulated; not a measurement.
{"material": "P6/mmm YCu₅(10-10) on Pna2₁ MgSiN₂(120)", "family": "metals on semiconductors and insulators", "design": {"substrate": "MgSiN2", "film": "YCu5", "fit": 1}, "method": "One abrupt interface between two stoichiometric slabs in vacuum, at 0 K, with the film strained to the substrate. Indices are on the axes of each space group's standard setting. Each crystal was relaxed beforehand in r²SCAN+rVV10 in VASP. The learned potential PET-MAD ranked its faces and endings, and with D3 chose the arrangement, and but for magnetic metals and some other magnets set the film's thinning and inner displacements and each slab's far face, which DFT holds as they are. r²SCAN+rVV10 in our DFT code (PAW, 480 eV, dipole correction) relaxed up to 6 Å on each side of the interface, and the same atoms of each slab alone, for up to three pairs of endings. The values are those of the pair with the highest work of separation less the cost of its two cuts, which is the potential's less what the bare slabs gain in DFT. Band edges are those of the unstrained bulk crystals in HSE06, plus any spin–orbit shift from r²SCAN in VASP, lined up by the atoms' potentials in each slab's middle, and followed to the interface along any field there.", "check_against_measurements": {"summary": "The barriers were compared with published measurements on 249 pairs, whatever face was measured and with a pair's two barriers related by its measured gap, and were 0.45 eV off for electrons and 0.53 for holes (root mean square), with the largest misses on wide gaps. Their differences between two substrates under one metal beat predicting none, though for electrons only narrowly without the gaps of over 5 eV, but those between two metals on one substrate didn't: they were 0.44 eV off against 0.38, though 70% of those measured at 0.2 eV or more had the right sign. The works were compared with those of 62 pairs, mostly from liquid drops on ceramics or glass and then raised by 28% (the median by which the solid metals' calculated surface energies exceed their liquids' measured surface tensions), and were 0.76 J/m² too high on average, most of all on nitrides, SiC and diamond, and their differences were worse than predicting none (1.04 against 0.54 J/m²). The dipole is unchecked. Where two metals' barriers were calculated to differ by 0.65 eV or more, the measured difference was typically a third of that, so a ranking of metals is the calculation's, and may not hold in real contacts. The 25 electron barriers that were calculated at 0.6 eV or less, with 1.5 eV or more for holes, were 0.5 eV too low on average. About a fifth of the library was added after this comparison: most of its magnets, ordered alloys and semimetals, every crystal of over 24 atoms, and those with Pr, Nd or a noble gas. Eleven electron barriers with those metals, seven of them Cr's, were then 0.77 eV off, or 0.43 without Cr on BN, which was 2.2 eV too low. Three more were stopped unfinished.", "properties": {"electron barrier": {"bar": "missed, with an error in a change of substrate of 0.63 eV, against a bar of 0.40 and 1.31 for predicting no change", "least_change_taken_as_resolved": "0.65 eV"}, "hole barrier": {"bar": "missed, with an error in a change of substrate of 0.80 eV, against a bar of 0.40 and 1.71 for predicting no change", "least_change_taken_as_resolved": "0.8 eV"}}, "failed": {"a barrier's change between two metals on one substrate": "an error of 0.44 eV, against a bar of 0.40 and 0.38 for predicting no change", "work of separation": "an error in a change of 1.04 J/m², against a bar of 0.45 and 0.54 for predicting no change"}}, "known_limit": "Against measurements of liquid metals on crystals with a gap, this method's works of separation did worse than predicting no change. They are those of ideal, clean faces, and can be many times the measured ones, above all on diamond, SiC and nitrides.", "warnings": ["Nothing tests how far the two crystals would react in time, or whether this interface could be grown. Other faces, endings or oxygen contents can give very different values."], "caution": "Some of these results are doubtful; see the notes after them.", "substrate": {"formula": "MgSiN2", "space_group": "Pna2_1", "lattice_lengths_A": [5.261, 6.445, 4.974], "face": "(120)", "cells_in_the_ending": 1, "outer_planes_before_relaxing": "Mg₂Si₂N₂, N₂ at 0.4 Å, Mg₂Si₂N₂ at 1.1 Å, N₂ at 1.3 Å", "on_the_relaxed_bare_face": "each element's outermost atom lies at a depth of 0.0 Å for N, 0.3 Å for Mg and 0.6 Å for Si", "hse06_gap_eV": 5.59, "r2scan_rvv10_gap_without_spin_orbit_coupling_eV": 4.77, "spin_orbit_coupling_included": false, "bare_ionisation_energy_eV": 6.55, "bare_electron_affinity_eV": 0.96}, "film": {"formula": "YCu5", "space_group": "P6/mmm", "lattice_lengths_A": [4.995, 4.995, 4.01], "face": "(10-10)", "cells_in_the_ending": 1, "outer_planes_before_relaxing": "YCu, Cu at 1.4 Å, Cu₂ at 2.2 Å, Cu at 2.9 Å", "on_the_relaxed_bare_face": "each element's outermost atom lies at a depth of 0.0 Å for Y and 0.0 Å for Cu", "note": "The lattice lengths are the unstrained crystal's, and the bare levels the strained film's.", "bare_work_function_eV": 3.38}, "fit": "3 cells of YCu₅(10-10) on 1 of MgSiN₂(120), with [1-210] along [001], in 61.4 Å² and 166 atoms; the film is strained by +2.6% and −0.4% in the plane and −0.8% along its normal", "values": {"electron_barrier_eV": 2.8, "hole_barrier_eV": 2.78, "work_of_separation_J_per_m2": 3.05, "shortest_distance_across_A": 2.23, "interface_dipole_eV": -0.39}, "standard_errors": {}, "definitions": {"electron_barrier_eV": "The substrate's conduction edge less the Fermi level.", "hole_barrier_eV": "The Fermi level less the substrate's valence edge.", "work_of_separation_J_per_m2": "The energy to part the interface into two relaxed slabs, with the film still strained.", "shortest_distance_across_A": "The shortest distance between an atom of the substrate and one of the film.", "interface_dipole_eV": "How far joining raises the film's levels against the substrate's, from where a common vacuum level puts them."}, "search": ["the learned potential PET-MAD, with D3's dispersion, relaxed 32 placings of 2 pairs of endings, and has a work of separation of 3.26 J/m² for this one", "MgSiN₂ ends, before relaxing and in one cell of its face, in Mg₂Si₂N₂, N₂ at 0.4 Å, Mg₂Si₂N₂ at 1.1 Å, N₂ at 1.3 Å", "YCu₅ ends, before relaxing and in one cell of its face, in YCu, Cu at 1.4 Å, Cu₂ at 2.2 Å, Cu at 2.9 Å"], "other_endings": ["in the same DFT with YCu₅ ending in Cu, Cu₂ at 0.7 Å, Cu at 1.4 Å, YCu at 2.9 Å, which ranks 1.03 J/m² behind: electron barrier 3.13 eV, hole barrier 2.45 eV, dipole +0.26 eV and work of separation 2.02 J/m², with a bare work function of 4.36 eV for YCu₅ and Cu–N nearest across (its joined cell's furthest atom, of Cu, moved 0.26 Å; less sure, for states deep in a bare slab's gap)"], "bonding": "shortest distance across 2.23 Å (Y–N, the film's atom first); contacts within 1.17 times their covalent radii and 0.7 Å of both atoms' shortest: Y–N 8.1 per nm² at 2.23–2.81 Å, Cu–Si 3.3 per nm² at 2.28–2.29 Å, Cu–Mg 3.3 per nm² at 2.72–2.78 Å, Y–Mg 1.6 per nm² at 2.90 Å", "structure": {"cell_A": [[4.974, 0.0, 0.0], [0.0, 12.339, 0.0], [0.0, 0.0, 44.8]], "symbols": "N N Si Si Mg Mg N N N N Mg Mg Si Si N N N N Si Si Mg Mg N N N N Mg Mg Si Si N N N N Si Si Mg Mg N N N N Mg Mg Si Si N N N N Si Si Mg Mg N N N N Mg Mg Si Si N N N N Si Si Mg Mg N N N N Mg Mg Si Si N N N N Si Si Mg Mg N N N N Mg Mg Si Si N N N N Si Si Mg Mg N N N N Mg Mg Si Si N N Cu Cu Cu Cu Y Cu Cu Cu Cu Cu Y Cu Cu Cu Cu Cu Y Cu Cu Cu Cu Cu Y Cu Cu Cu Cu Cu Y Cu Cu Cu Cu Cu Y Cu Cu Cu Cu Cu Y Cu Cu Cu Cu Cu Y Cu Cu Cu Cu Cu Y Cu", "substrate_atoms": 112, "positions_from_the_learned_potential_A": [[3.16, 0.71, 6.89], [2.9, 9.67, 7.09], [4.77, 3.78, 7.5], [4.66, 0.74, 7.45], [4.88, 6.84, 7.23], [4.89, 9.93, 7.23], [3.17, 3.98, 7.26], [2.88, 6.8, 7.44], [0.4, 2.25, 7.87], [0.7, 5.09, 7.96], [2.47, 11.44, 7.88], [2.42, 2.22, 7.95], [2.46, 8.38, 8.07], [2.45, 5.31, 8.09], [0.43, 11.73, 8.17], [0.69, 8.35, 8.32], [3.18, 8.5, 9.69], [2.85, 5.16, 9.81], [4.91, 11.59, 9.88], [4.89, 8.53, 9.86], [4.95, 2.26, 10.0], [4.96, 5.43, 9.97], [3.19, 11.81, 9.94], [2.85, 2.28, 10.11], [0.39, 10.07, 10.57], [0.7, 0.53, 10.76], [2.48, 6.98, 10.8], [2.49, 10.06, 10.8], [2.42, 3.82, 10.84], [2.43, 0.73, 10.84], [0.39, 7.19, 10.91], [0.69, 3.83, 11.06], [3.18, 4.02, 12.38], [2.87, 0.67, 12.54], [4.91, 7.11, 12.6], [4.91, 4.03, 12.61], [4.97, 10.13, 12.63], [4.97, 0.89, 12.65], [3.18, 7.31, 12.71], [2.87, 10.13, 12.88], [0.38, 5.57, 13.32], [0.69, 8.39, 13.49], [2.48, 2.47, 13.54], [2.48, 5.57, 13.57], [2.42, 11.67, 13.59], [2.42, 8.59, 13.6], [0.38, 2.69, 13.65], [0.69, 11.67, 13.81], [3.18, 11.88, 15.13], [2.87, 8.52, 15.29], [4.91, 2.62, 15.35], [4.91, 11.88, 15.36], [4.97, 5.64, 15.38], [4.97, 8.74, 15.4], [3.18, 2.82, 15.46], [2.87, 5.64, 15.63], [0.38, 1.08, 16.07], [0.69, 3.9, 16.24], [2.48, 10.32, 16.29], [2.48, 1.08, 16.32], [2.42, 7.18, 16.34], [2.42, 4.1, 16.34], [0.38, 10.54, 16.4], [0.69, 7.19, 16.56], [3.18, 7.39, 17.88], [2.87, 4.03, 18.04], [4.91, 10.48, 18.1], [4.91, 7.4, 18.1], [4.97, 1.16, 18.13], [4.97, 4.26, 18.15], [3.18, 10.67, 18.2], [2.87, 1.15, 18.37], [0.38, 8.94, 18.82], [0.69, 11.76, 18.99], [2.48, 5.84, 19.04], [2.48, 8.93, 19.06], [2.42, 2.7, 19.09], [2.42, 11.95, 19.09], [0.38, 6.06, 19.15], [0.69, 2.7, 19.31], [3.18, 2.9, 20.63], [2.87, 11.88, 20.79], [4.9, 6.0, 20.82], [4.91, 2.9, 20.85], [4.97, 9.02, 20.86], [4.97, 12.11, 20.91], [3.18, 6.19, 20.96], [2.87, 9.01, 21.12], [0.38, 4.46, 21.53], [0.69, 7.27, 21.71], [2.48, 1.34, 21.78], [2.48, 4.45, 21.79], [2.43, 10.55, 21.83], [2.42, 7.47, 21.83], [0.38, 1.59, 21.93], [0.7, 10.55, 22.07], [3.2, 10.77, 23.37], [2.84, 7.42, 23.55], [4.91, 1.54, 23.63], [4.92, 10.73, 23.62], [4.95, 4.63, 23.51], [4.94, 7.63, 23.58], [3.18, 1.71, 23.7], [2.88, 4.56, 23.89], [0.38, 12.31, 24.35], [0.66, 2.89, 24.48], [2.53, 9.23, 24.59], [2.55, 12.3, 24.62], [2.35, 6.09, 24.6], [2.41, 3.0, 24.58], [0.33, 9.43, 24.74], [0.61, 6.09, 24.91], [0.24, 0.07, 37.91], [1.44, 2.13, 37.24], [4.01, 2.13, 37.24], [2.72, 0.07, 36.77], [0.24, 0.07, 35.22], [2.72, 2.13, 35.19], [2.72, 0.07, 33.77], [3.97, 2.13, 33.08], [1.48, 2.13, 33.08], [0.24, 0.08, 32.36], [2.72, 0.08, 30.9], [0.23, 2.14, 30.95], [0.23, 0.1, 29.49], [1.46, 2.13, 28.82], [3.96, 2.13, 28.83], [2.7, 0.14, 28.01], [0.21, 11.81, 26.6], [2.74, 2.21, 26.74], [0.24, 4.18, 37.91], [1.44, 6.24, 37.24], [4.01, 6.24, 37.24], [2.72, 4.19, 36.77], [0.24, 4.19, 35.22], [2.72, 6.24, 35.19], [2.72, 4.19, 33.77], [3.97, 6.24, 33.08], [1.48, 6.24, 33.08], [0.24, 4.19, 32.36], [2.72, 4.14, 30.91], [0.24, 6.23, 30.97], [0.24, 4.19, 29.43], [1.49, 6.25, 28.87], [3.97, 6.24, 28.9], [2.68, 4.21, 28.08], [0.15, 4.19, 26.42], [2.82, 6.31, 26.82], [0.24, 8.3, 37.91], [1.44, 10.35, 37.24], [4.01, 10.35, 37.24], [2.72, 8.3, 36.77], [0.24, 8.3, 35.22], [2.72, 10.36, 35.19], [2.72, 8.3, 33.77], [3.97, 10.36, 33.08], [1.48, 10.36, 33.08], [0.24, 8.3, 32.36], [2.72, 8.26, 30.93], [0.24, 10.36, 31.0], [0.24, 8.3, 29.48], [1.48, 10.36, 28.94], [3.95, 10.36, 28.95], [2.73, 8.35, 28.1], [0.26, 7.98, 26.5], [2.71, 10.39, 26.89]], "relaxed_positions_A": [[3.16, 0.71, 6.89], [2.9, 9.67, 7.09], [4.77, 3.78, 7.5], [4.66, 0.74, 7.45], [4.88, 6.84, 7.23], [4.89, 9.93, 7.23], [3.17, 3.98, 7.26], [2.88, 6.8, 7.44], [0.4, 2.25, 7.87], [0.7, 5.09, 7.96], [2.47, 11.44, 7.88], [2.42, 2.22, 7.95], [2.46, 8.38, 8.07], [2.45, 5.31, 8.09], [0.43, 11.73, 8.17], [0.69, 8.35, 8.32], [3.18, 8.5, 9.69], [2.85, 5.16, 9.81], [4.91, 11.59, 9.88], [4.89, 8.53, 9.86], [4.95, 2.26, 10.0], [4.96, 5.43, 9.97], [3.19, 11.81, 9.94], [2.85, 2.28, 10.11], [0.39, 10.07, 10.57], [0.7, 0.53, 10.76], [2.48, 6.98, 10.8], [2.49, 10.06, 10.8], [2.42, 3.82, 10.84], [2.43, 0.73, 10.84], [0.39, 7.19, 10.91], [0.69, 3.83, 11.06], [3.18, 4.02, 12.38], [2.87, 0.67, 12.54], [4.91, 7.11, 12.6], [4.91, 4.03, 12.61], [4.97, 10.13, 12.63], [4.97, 0.89, 12.65], [3.18, 7.31, 12.71], [2.87, 10.13, 12.88], [0.38, 5.57, 13.32], [0.69, 8.39, 13.49], [2.48, 2.47, 13.54], [2.48, 5.57, 13.57], [2.42, 11.67, 13.59], [2.42, 8.59, 13.6], [0.38, 2.69, 13.65], [0.69, 11.67, 13.81], [3.18, 11.88, 15.13], [2.87, 8.52, 15.29], [4.91, 2.62, 15.35], [4.91, 11.88, 15.36], [4.97, 5.64, 15.38], [4.97, 8.74, 15.4], [3.18, 2.82, 15.46], [2.87, 5.64, 15.63], [0.38, 1.08, 16.07], [0.69, 3.9, 16.24], [2.48, 10.32, 16.29], [2.48, 1.08, 16.32], [2.42, 7.18, 16.34], [2.42, 4.1, 16.34], [0.38, 10.54, 16.4], [0.69, 7.19, 16.56], [3.18, 7.39, 17.88], [2.87, 4.03, 18.04], [4.91, 10.48, 18.1], [4.91, 7.4, 18.1], [4.97, 1.16, 18.13], [4.97, 4.26, 18.15], [3.18, 10.67, 18.2], [2.87, 1.15, 18.37], [0.38, 8.94, 18.82], [0.69, 11.76, 18.99], [2.48, 5.84, 19.04], [2.48, 8.93, 19.06], [2.42, 2.7, 19.09], [2.42, 11.95, 19.09], [0.38, 6.06, 19.15], [0.69, 2.7, 19.31], [3.18, 2.91, 20.63], [2.87, 11.89, 20.79], [4.91, 6.0, 20.83], [4.91, 2.91, 20.85], [4.97, 9.03, 20.89], [4.97, 12.12, 20.92], [3.18, 6.19, 20.95], [2.86, 9.01, 21.12], [0.39, 4.46, 21.54], [0.69, 7.27, 21.73], [2.48, 1.35, 21.79], [2.49, 4.45, 21.82], [2.42, 10.55, 21.84], [2.42, 7.47, 21.84], [0.38, 1.59, 21.93], [0.7, 10.58, 22.08], [3.19, 10.76, 23.37], [2.85, 7.4, 23.54], [4.89, 1.54, 23.64], [4.91, 10.73, 23.64], [4.98, 4.58, 23.53], [4.96, 7.58, 23.63], [3.16, 1.71, 23.7], [2.9, 4.54, 23.9], [0.36, 12.32, 24.37], [0.65, 2.85, 24.54], [2.52, 9.2, 24.6], [2.52, 12.28, 24.6], [2.38, 6.08, 24.63], [2.42, 2.99, 24.63], [0.33, 9.38, 24.67], [0.65, 6.05, 24.9], [0.16, 0.36, 37.98], [1.36, 2.42, 37.32], [3.93, 2.42, 37.32], [2.64, 0.36, 36.84], [0.16, 0.37, 35.29], [2.64, 2.42, 35.27], [2.64, 0.36, 33.84], [3.89, 2.42, 33.15], [1.4, 2.42, 33.15], [0.16, 0.37, 32.44], [2.64, 0.31, 30.99], [0.16, 2.43, 31.03], [0.15, 0.36, 29.61], [1.36, 2.38, 28.87], [3.88, 2.4, 28.92], [2.64, 0.37, 28.14], [0.15, 12.48, 26.71], [2.7, 2.44, 26.83], [0.16, 4.47, 37.98], [1.36, 6.53, 37.32], [3.93, 6.53, 37.32], [2.64, 4.48, 36.84], [0.16, 4.48, 35.29], [2.64, 6.53, 35.27], [2.64, 4.48, 33.84], [3.89, 6.54, 33.15], [1.4, 6.54, 33.15], [0.16, 4.48, 32.44], [2.64, 4.4, 30.99], [0.17, 6.52, 31.03], [0.16, 4.47, 29.47], [1.39, 6.53, 28.9], [3.88, 6.51, 28.95], [2.56, 4.47, 28.19], [-0.0, 4.39, 26.43], [2.76, 6.52, 26.84], [0.16, 8.59, 37.98], [1.36, 10.64, 37.32], [3.93, 10.64, 37.32], [2.64, 8.59, 36.84], [0.16, 8.59, 35.29], [2.64, 10.65, 35.27], [2.64, 8.59, 33.84], [3.89, 10.65, 33.15], [1.4, 10.65, 33.15], [0.16, 8.59, 32.44], [2.65, 8.5, 30.99], [0.16, 10.63, 31.05], [0.16, 8.58, 29.55], [1.38, 10.63, 28.92], [3.9, 10.63, 28.95], [2.64, 8.61, 28.12], [0.18, 8.25, 26.58], [2.68, 10.68, 26.88]], "largest_force_eV_per_A": 0.064}, "notes_on_the_results": {"warnings": ["Alone, the slab of MgSiN₂ has states deep in its gap, as a face that isn't fully reconstructed does. Its bare levels, the dipole and the work may therefore be far from a real surface's, and so may the line-up where the crystals hardly bond."]}, "run_times": ["structure search with the learned potential PET-MAD and D3 (166 atoms): 492 s on 16 vCPUs (AMD EPYC).", "r²SCAN+rVV10 potentials and edges of a bulk crystal in our DFT code (16 atoms): 6 s on 16 vCPUs (AMD EPYC).", "HSE06 band edges of a bulk crystal in our DFT code (16 atoms): 16 s on 16 vCPUs (AMD EPYC).", "r²SCAN+rVV10 relaxation of a slab in our DFT code, 5 runs (54 to 166 atoms): 67 to 1,774 s each on 16 vCPUs (AMD EPYC, Intel Xeon).", "r²SCAN+rVV10 single point of a slab in our DFT code, 2 runs (166 atoms): 282 to 462 s each on 60 vCPUs (AMD EPYC).", "r²SCAN+rVV10 single point of a slab in our DFT code, 3 runs (54 to 112 atoms): 126 to 145 s each on 16 vCPUs (AMD EPYC)."]}